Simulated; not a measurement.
{"step": "HfH(NH)* → Hf(NH)* + H*", "face": "HfN(100)", "method": "r²SCAN+rVV10 single points in two plane-wave PAW programs, our DFT code and VASP 6.6.1 (at 600 eV, mostly on its GW or hard potentials, with real-space projectors and from a rough start in RPBE), on a saddle and the minima on its two sides, as rev-vdW-DF2 made them from a learned potential's path. They share the slab of 80 atoms, the k-mesh and the smearing. Both values are without spin, so that they can be compared. rev-vdW-DF2 found no moment at the saddle, though r²SCAN may have a lower, magnetic state. The minima needn't be the lowest states of the reactants and products, and a star marks what is adsorbed. This tests the programs, and says nothing of the functional's own error.", "bonded": {"before": "Hf to 4 Hf and 1 N; H to 1 Hf; N to 1 Hf", "top": "Hf to 4 Hf and 1 N; H to 1 Hf; N to 1 Hf", "after": "Hf to 4 Hf and 1 N; H to 1 Hf; N to 1 Hf"}, "top_above_the_minimum_before_it_eV": {"our DFT code": 1.105, "VASP": 1.121, "difference": "0.016 eV, 1.4% of their mean size"}, "top_above_the_minimum_after_it_eV": {"our DFT code": 0.254, "VASP": 0.254, "difference": "0.000 eV, 0.0% of their mean size"}, "run_times": ["r²SCAN+rVV10 single point on a slab in our DFT code, with a search for lower electronic states, 3 runs (84 atoms): 271 to 474 s each on 16 vCPUs (AMD EPYC, Intel Xeon)."]}